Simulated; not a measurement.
{"formula": "Hf3Ni2Cu4", "space_group": "P-62m", "property": "Bader charges", "method": {"name": "r²SCAN, with Bader's analysis of the density", "program": "our DFT code", "known_error": "In our tests on over 100 crystals, our DFT code's and VASP's mean charges of an element differed by 0.01 e in the median, and by about 0.3 e at most, in perchlorates, where our DFT code's match a calculation with all the electrons."}, "notes": ["Sites are numbered by element in the order of the structure's list, and are given only where an element's atoms differ by 0.05 e or more.", "A Bader charge is not an oxidation state: in a salt it's usually smaller, and in an alloy it also counts how the atoms share the space.", "Our own script averages the atoms' charges, and gives any maximum of the density on a bond between two like atoms of a non-metal or metalloid to those atoms.", "Electrons between the atoms, as in an electride, count as an atom's unless the density has a maximum there.", "The values leave out spin–orbit coupling."], "structure": {"cell": {"a": 6.74, "c": 3.334}, "sites": [["Hf", "3f", 0.4092, 0, 0], ["Ni", "2d", "1/3", "2/3", 0.5], ["Cu", "1a", 0, 0, 0], ["Cu", "3g", 0.7408, 0, 0.5]], "relaxed_in": "r²SCAN", "starting_structure": "a guess, made by putting other elements into another crystal's structure, and relaxing or resizing it with learned potentials"}, "values": {"mean_charges_e": {"Hf": 1.62, "Ni": -1.3, "Cu": -0.56}, "charges_of_unlike_sites_e": {"Cu1": -0.5, "Cu2": -0.58}, "mean_basin_volumes_Å3": {"Hf": 13.7, "Ni": 16.2, "Cu": 14.5}}, "ground_state": {"method": "r²SCAN", "program": "our DFT code", "energy_above_hull_meV_per_atom": 8, "magnetic_order": "none"}, "run_times": {"this_property": ["Our DFT code, r²SCAN single point with Bader charges (9 atoms, 960 k-points): 83 s on 4 vCPUs (AMD EPYC)."]}}